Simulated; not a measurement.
{"series": "Adsorption of the compounds MCp2 on hydroxylated monoclinic HfO₂(001), with 7.6 bridging OH per nm²", "what_changes": "the central atom M", "about": "These values are gathered from the members' own records, and the series may have further members that aren't given here. A pair of members is compared in the methods that have both. The methods disagree on it if two put it in opposite orders, each by more than any stated margin, and it's otherwise too close to tell if one is within that margin. Signs are counted likewise. A percentage is null where the mean size is within the margin. Agreement between methods doesn't show that they're right.", "quantities": [{"quantity": "adsorption energy, in eV", "methods_and_checks": ["Plane-wave PAW DFT, with one adsorbate in a periodic slab's cell. A learned potential proposed the poses, r²SCAN+rVV10 relaxed the best, and the other functionals took its lowest structure, which they relaxed again on metals and left as it was elsewhere, so another form may be lower in them. Each value is for the lowest structure found in which the adsorbate stays whole, counted from the clean slab and the free adsorbate, and is negative for binding. A member that reacted in every start, or in effect in its lowest structure, is missing. Reactions weren't searched for and no barrier was calculated, so a member with no remark on a lower product may be only metastable too. Members can also differ in their cell, as each one's coverage shows, and unlike surfaces in their slab's thickness and in how fully they're ended."], "members": [{"member": "MgCp2", "note": "0.9 per nm²; Mg bonded to the surface's O at 2.06 Å, with 3 Mg–C bonds much stretched; its class is unchecked against measurements; its own record has a doubt", "r²SCAN+rVV10": -1.25, "rev-vdW-DF2": -0.97, "RPBE-D3": -1.03, "HSE06-D3": -1.42, "ωB97M-V": -1.31}, {"member": "CoCp2", "note": "0.9 per nm²; H partly bonded to the surface's Hf at 2.60 Å; its class is unchecked against measurements", "r²SCAN+rVV10": -0.74, "rev-vdW-DF2": -0.57, "RPBE-D3": -0.65, "HSE06-D3": -0.83, "ωB97M-V": -0.79}, {"member": "RuCp2", "note": "0.9 per nm²; no bond to the surface; its class is unchecked against measurements", "r²SCAN+rVV10": -0.75, "rev-vdW-DF2": -0.6, "RPBE-D3": -0.74, "HSE06-D3": -0.88, "ωB97M-V": -0.81}], "agreement": {"margin": 0.05, "all methods": {"on_each_member's_sign": {"agree": 3, "disagree": 0}, "on_each_pair's_order": {"agree": 2, "disagree": 0, "too_close_to_tell": 1}}, "rev-vdW-DF2 against r²SCAN+rVV10": {"on_each_member's_sign": {"agree": 3, "disagree": 0}, "on_each_pair's_order": {"agree": 2, "disagree": 0, "too_close_to_tell": 1}, "mean_difference": 0.2, "mean_absolute_difference_as_percent_of_the_mean_size": 21.9, "mean_absolute_difference_in_changes_between_members_as_percent_of_their_mean_size": 25.5}, "RPBE-D3 against r²SCAN+rVV10": {"on_each_member's_sign": {"agree": 3, "disagree": 0}, "on_each_pair's_order": {"agree": 2, "disagree": 0, "too_close_to_tell": 1}, "mean_difference": 0.107, "mean_absolute_difference_as_percent_of_the_mean_size": 11.7, "mean_absolute_difference_in_changes_between_members_as_percent_of_their_mean_size": 41.2}, "HSE06-D3 against r²SCAN+rVV10": {"on_each_member's_sign": {"agree": 3, "disagree": 0}, "on_each_pair's_order": {"agree": 2, "disagree": 0, "too_close_to_tell": 1}, "mean_difference": -0.13, "mean_absolute_difference_as_percent_of_the_mean_size": 14.2, "mean_absolute_difference_in_changes_between_members_as_percent_of_their_mean_size": 15.7}, "ωB97M-V against r²SCAN+rVV10": {"on_each_member's_sign": {"agree": 3, "disagree": 0}, "on_each_pair's_order": {"agree": 2, "disagree": 0, "too_close_to_tell": 1}, "mean_difference": -0.0567, "mean_absolute_difference_as_percent_of_the_mean_size": 6.2, "mean_absolute_difference_in_changes_between_members_as_percent_of_their_mean_size": 2.0}}}]}